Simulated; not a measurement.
{"series": "Adsorption of Cr(CO)6 on monoclinic HfO₂(-111)", "what_changes": "how the surface is ended", "about": "These values are gathered from the members' own records, and the series may have further members that aren't given here. A pair of members is compared in the methods that have both. The methods disagree on it if two put it in opposite orders, each by more than any stated margin, and it's otherwise too close to tell if one is within that margin. Signs are counted likewise. A percentage is null where the mean size is within the margin. Agreement between methods doesn't show that they're right.", "quantities": [{"quantity": "adsorption energy, in eV", "methods_and_checks": ["Plane-wave PAW DFT, with one adsorbate in a periodic slab's cell. A learned potential proposed the poses, r²SCAN+rVV10 relaxed the best, and the other functionals took its lowest structure, which they relaxed again on metals and left as it was elsewhere, so another form may be lower in them. Each value is for the lowest structure found in which the adsorbate stays whole, counted from the clean slab and the free adsorbate, and is negative for binding. A member that reacted in every start, or in effect in its lowest structure, is missing. Reactions weren't searched for and no barrier was calculated, so a member with no remark on a lower product may be only metastable too. Members can also differ in their cell, as each one's coverage shows, and unlike surfaces in their slab's thickness and in how fully they're ended."], "members": [{"member": "bare monoclinic HfO₂(-111)", "note": "0.8 per nm²; O bonded to the surface's Hf at 2.18 Å; its class is unchecked against measurements", "r²SCAN+rVV10": -1.58, "rev-vdW-DF2": -1.08, "RPBE-D3": -0.62, "HSE06-D3": -1.58, "ωB97M-V": -1.36}, {"member": "fluorinated monoclinic HfO₂(-111), with 18.3 F per nm²", "note": "0.8 per nm²; O bonded to the surface's Hf at 2.45 Å, with 1 Hf–F bond of the slab opened; counted from a metastable form of the clean slab; its class is unchecked against measurements", "r²SCAN+rVV10": -0.68, "rev-vdW-DF2": -0.44, "RPBE-D3": -0.3, "HSE06-D3": -0.76, "ωB97M-V": -0.69}, {"member": "hydroxylated monoclinic HfO₂(-111), with 2.3 terminal OH and 2.3 bridging OH per nm²", "note": "0.8 per nm²; O bonded to the surface's Hf at 2.11 Å, hydrogen-bonded, with 1 Hf–O and 1 O–H bonds of the slab opened, reaching below the outermost atoms; its class is unchecked against measurements", "r²SCAN+rVV10": -1.23, "rev-vdW-DF2": -0.78, "RPBE-D3": -0.42, "HSE06-D3": -1.18, "ωB97M-V": -0.94}], "agreement": {"margin": 0.05, "all methods": {"on_each_member's_sign": {"agree": 3, "disagree": 0}, "on_each_pair's_order": {"agree": 3, "disagree": 0}}, "rev-vdW-DF2 against r²SCAN+rVV10": {"on_each_member's_sign": {"agree": 3, "disagree": 0}, "on_each_pair's_order": {"agree": 3, "disagree": 0}, "mean_difference": 0.397, "mean_absolute_difference_as_percent_of_the_mean_size": 34.1, "mean_absolute_difference_in_changes_between_members_as_percent_of_their_mean_size": 28.9}, "RPBE-D3 against r²SCAN+rVV10": {"on_each_member's_sign": {"agree": 3, "disagree": 0}, "on_each_pair's_order": {"agree": 3, "disagree": 0}, "mean_difference": 0.717, "mean_absolute_difference_as_percent_of_the_mean_size": 61.6, "mean_absolute_difference_in_changes_between_members_as_percent_of_their_mean_size": 64.4}, "HSE06-D3 against r²SCAN+rVV10": {"on_each_member's_sign": {"agree": 3, "disagree": 0}, "on_each_pair's_order": {"agree": 3, "disagree": 0}, "mean_difference": -0.01, "mean_absolute_difference_as_percent_of_the_mean_size": 3.7, "mean_absolute_difference_in_changes_between_members_as_percent_of_their_mean_size": 14.4}, "ωB97M-V against r²SCAN+rVV10": {"on_each_member's_sign": {"agree": 3, "disagree": 0}, "on_each_pair's_order": {"agree": 3, "disagree": 0}, "mean_difference": 0.167, "mean_absolute_difference_as_percent_of_the_mean_size": 14.9, "mean_absolute_difference_in_changes_between_members_as_percent_of_their_mean_size": 33.3}}}]}